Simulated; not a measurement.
{"series": "Adsorption of HNMe2 on monoclinic HfO₂(-111)", "what_changes": "how the surface is ended", "about": "These values are gathered from the members' own records, and the series may have further members that aren't given here. A pair of members is compared in the methods that have both. The methods disagree on it if two put it in opposite orders, each by more than any stated margin, and it's otherwise too close to tell if one is within that margin. Signs are counted likewise. A percentage is null where the mean size is within the margin. Agreement between methods doesn't show that they're right.", "quantities": [{"quantity": "adsorption energy, in eV", "methods_and_checks": ["Plane-wave PAW DFT, with one adsorbate in a periodic slab's cell. A learned potential proposed the poses, r²SCAN+rVV10 relaxed the best, and the other functionals took its lowest structure, which they relaxed again on metals and left as it was elsewhere, so another form may be lower in them. Each value is for the lowest structure found in which the adsorbate stays whole, counted from the clean slab and the free adsorbate, and is negative for binding. A member that reacted in every start, or in effect in its lowest structure, is missing. Reactions weren't searched for and no barrier was calculated, so a member with no remark on a lower product may be only metastable too. Members can also differ in their cell, as each one's coverage shows, and unlike surfaces in their slab's thickness and in how fully they're ended."], "members": [{"member": "bare monoclinic HfO₂(-111)", "note": "0.8 per nm²; N bonded to the surface's Hf at 2.37 Å", "r²SCAN+rVV10": -1.68, "rev-vdW-DF2": -1.5, "RPBE-D3": -1.46, "HSE06-D3": -1.67, "ωB97M-V": -1.74}, {"member": "chlorinated monoclinic HfO₂(-111), with 2.3 terminal Cl and 6.9 bridging Cl per nm²", "note": "0.8 per nm²; no bond to the surface; its class is unchecked against measurements", "r²SCAN+rVV10": -0.56, "rev-vdW-DF2": -0.5, "RPBE-D3": -0.5, "HSE06-D3": -0.58, "ωB97M-V": -0.6}, {"member": "fluorinated monoclinic HfO₂(-111), with 18.3 F per nm²", "note": "0.8 per nm²; N bonded to the surface's Hf at 2.47 Å, with 1 Hf–F bond of the slab opened; counted from a metastable form of the clean slab; its class is unchecked against measurements", "r²SCAN+rVV10": -1.43, "rev-vdW-DF2": -1.17, "RPBE-D3": -1.04, "HSE06-D3": -1.4, "ωB97M-V": -1.46}, {"member": "hydroxylated monoclinic HfO₂(-111), with 2.3 terminal OH and 2.3 bridging OH per nm²", "note": "0.8 per nm²; N bonded to the surface's Hf at 2.43 Å, hydrogen-bonded; its class is unchecked against measurements", "r²SCAN+rVV10": -1.53, "rev-vdW-DF2": -1.35, "RPBE-D3": -1.34, "HSE06-D3": -1.54, "ωB97M-V": -1.59}, {"member": "hydroxylated monoclinic HfO₂(-111), with 2.3 terminal OH, 2.3 bridging OH and 2.3 H₂O per nm²", "note": "0.8 per nm²; N bonded to the surface's Hf at 2.48 Å; its class is unchecked against measurements", "r²SCAN+rVV10": -1.29, "rev-vdW-DF2": -1.09, "RPBE-D3": -1.09, "HSE06-D3": -1.25, "ωB97M-V": -1.31}], "agreement": {"margin": 0.05, "all methods": {"on_each_member's_sign": {"agree": 5, "disagree": 0}, "on_each_pair's_order": {"agree": 9, "disagree": 0, "too_close_to_tell": 1}}, "rev-vdW-DF2 against r²SCAN+rVV10": {"on_each_member's_sign": {"agree": 5, "disagree": 0}, "on_each_pair's_order": {"agree": 10, "disagree": 0}, "mean_difference": 0.176, "mean_absolute_difference_as_percent_of_the_mean_size": 13.6, "mean_absolute_difference_in_changes_between_members_as_percent_of_their_mean_size": 16.9}, "RPBE-D3 against r²SCAN+rVV10": {"on_each_member's_sign": {"agree": 5, "disagree": 0}, "on_each_pair's_order": {"agree": 9, "disagree": 0, "too_close_to_tell": 1}, "mean_difference": 0.212, "mean_absolute_difference_as_percent_of_the_mean_size": 16.3, "mean_absolute_difference_in_changes_between_members_as_percent_of_their_mean_size": 27.8}, "HSE06-D3 against r²SCAN+rVV10": {"on_each_member's_sign": {"agree": 5, "disagree": 0}, "on_each_pair's_order": {"agree": 10, "disagree": 0}, "mean_difference": 0.01, "mean_absolute_difference_as_percent_of_the_mean_size": 1.7, "mean_absolute_difference_in_changes_between_members_as_percent_of_their_mean_size": 6.5}, "ωB97M-V against r²SCAN+rVV10": {"on_each_member's_sign": {"agree": 5, "disagree": 0}, "on_each_pair's_order": {"agree": 10, "disagree": 0}, "mean_difference": -0.042, "mean_absolute_difference_as_percent_of_the_mean_size": 3.2, "mean_absolute_difference_in_changes_between_members_as_percent_of_their_mean_size": 4.4}}}]}